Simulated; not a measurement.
{"series": "Core-level shifts of the host's atoms around a guest on a site of O next to Sr on a site of Hf in Hf₀.₅Zr₀.₅O₂ in hafnia's polar orthorhombic form, with Hf and Zr in alternate (001) planes", "what_changes": "the guest and the charge, and with them at times the shape or the kind of site", "about": "These values are gathered from the members' own records, and the series may have further members that aren't given here. A pair of members is compared in the methods that have both. The methods disagree on it if two put it in opposite orders, each by more than any stated margin, and it's otherwise too close to tell if one is within that margin. Signs are counted likewise. A percentage is null where the mean size is within the margin. Agreement between methods doesn't show that they're right.", "quantities": [{"quantity": "the Hf 4f shift of the defect's own Hf, or else of the one whose bonds it changes most, or if our count of bonds finds none, of the one within 5.5 Å that has the largest initial-state shift, against its own site in the perfect crystal (or, if it's on none, the mean of the sites), in eV", "methods_and_checks": ["Each is a ΔSCF shift in VASP, with a whole core hole, on r²SCAN's structure in a cell of 144 sites, and is positive for a higher binding energy. A small v is a vacancy. This method missed its lab check: r²SCAN's shifts of hosts' atoms were a mean 56% off those measured for the same bonds at surfaces, at interfaces and in films, mostly too large at charged defects and too small at neutral ones, and its shifts of guests were 89% off. That of Si–H in silicon had the wrong sign, and no metal's line was checked. In our tests on a few gas molecules, this PAW file for Hf, with its frozen core, made Hf 4f shifts from the HfO₂ molecule's line about 0.3 eV (19%) larger than all-electron ΔSCF's in PySCF."], "members": [{"member": "C_O–Sr_Hf(-2)", "note": "The Hf is on or near a site of its own, 2.1 Å from the nearest part of the defect, and has 6 O at 2.03 to 2.27 Å and 1 C at 2.11 Å. The site of O that holds C is of kind 1 of 4, which has 2 Hf at 2.12 to 2.24 Å and 2 Zr at 2.15 to 2.26 Å in the perfect crystal.", "r²SCAN": -1.21, "HSE06": -1.25, "PBEsol": -1.12}, {"member": "N_O–Sr_Hf(-1)", "note": "The Hf is on or near a site of its own, 2.1 Å from the nearest part of the defect, and has 6 O at 2.00 to 2.25 Å and 1 N at 2.12 Å. The site of O that holds N is of kind 1 of 4, which has 2 Hf at 2.12 to 2.24 Å and 2 Zr at 2.15 to 2.26 Å in the perfect crystal.", "r²SCAN": -0.48, "HSE06": -0.49, "PBEsol": -0.45}], "agreement": {"margin": 0.1, "all methods": {"on_each_member's_sign": {"agree": 2, "disagree": 0}, "on_each_pair's_order": {"agree": 1, "disagree": 0}}, "HSE06 against r²SCAN": {"on_each_member's_sign": {"agree": 2, "disagree": 0}, "on_each_pair's_order": {"agree": 1, "disagree": 0}, "mean_difference": -0.025, "mean_absolute_difference_as_percent_of_the_mean_size": 3.0, "mean_absolute_difference_in_changes_between_members_as_percent_of_their_mean_size": 4.1}, "PBEsol against r²SCAN": {"on_each_member's_sign": {"agree": 2, "disagree": 0}, "on_each_pair's_order": {"agree": 1, "disagree": 0}, "mean_difference": 0.06, "mean_absolute_difference_as_percent_of_the_mean_size": 7.1, "mean_absolute_difference_in_changes_between_members_as_percent_of_their_mean_size": 8.2}}}, {"quantity": "the Zr 3d shift of the defect's own Zr, or else of the one whose bonds it changes most, or if our count of bonds finds none, of the one within 5.5 Å that has the largest initial-state shift, against its own site in the perfect crystal (or, if it's on none, the mean of the sites), in eV", "methods_and_checks": ["Each is a ΔSCF shift in VASP, with a whole core hole, on r²SCAN's structure in a cell of 144 sites, and is positive for a higher binding energy. A small v is a vacancy. This method missed its lab check: r²SCAN's shifts of hosts' atoms were a mean 56% off those measured for the same bonds at surfaces, at interfaces and in films, mostly too large at charged defects and too small at neutral ones, and its shifts of guests were 89% off. That of Si–H in silicon had the wrong sign, and no metal's line was checked."], "members": [{"member": "C_O–Sr_Hf(0)", "note": "The Zr is on or near a site of its own, 2.1 Å from the nearest part of the defect, and has 6 O at 2.03 to 2.29 Å and 1 C at 2.12 Å. The empty site of O is of kind 4 of 4, which has 2 Zr at 2.04 to 2.16 Å and 1 Hf at 2.13 Å in the perfect crystal.", "r²SCAN": -1.16, "HSE06": -1.24, "PBEsol": -1.07}, {"member": "F_O–Sr_Hf(-1)", "note": "The Zr is on or near a site of its own, 2.1 Å from the nearest part of the defect, and has 6 O at 2.03 to 2.32 Å and 1 F at 2.15 Å. The site of O that holds F is of kind 3 of 4, which has 2 Hf at 2.04 to 2.13 Å and 1 Zr at 2.17 Å in the perfect crystal.", "r²SCAN": 0.0, "HSE06": 0.02, "PBEsol": 0.0}], "agreement": {"margin": 0.1, "all methods": {"on_each_member's_sign": {"agree": 1, "disagree": 0, "too_close_to_tell": 1}, "on_each_pair's_order": {"agree": 1, "disagree": 0}}, "HSE06 against r²SCAN": {"on_each_member's_sign": {"agree": 1, "disagree": 0, "too_close_to_tell": 1}, "on_each_pair's_order": {"agree": 1, "disagree": 0}, "mean_difference": -0.03, "mean_absolute_difference_as_percent_of_the_mean_size": 8.6, "mean_absolute_difference_in_changes_between_members_as_percent_of_their_mean_size": 8.6}, "PBEsol against r²SCAN": {"on_each_member's_sign": {"agree": 1, "disagree": 0, "too_close_to_tell": 1}, "on_each_pair's_order": {"agree": 1, "disagree": 0}, "mean_difference": 0.045, "mean_absolute_difference_as_percent_of_the_mean_size": 7.8, "mean_absolute_difference_in_changes_between_members_as_percent_of_their_mean_size": 7.8}}}]}